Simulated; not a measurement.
{"property": "how strain changes a point defect's energies", "host": "orthorhombic Si2N2O", "formula": "Si2N2O", "defect": "Cr on a site of Si", "symbol": "Cr_Si", "method": "Plane-wave PAW DFT, in a supercell of 160 sites with one k-point away from Γ, Gaussian smearing of 0.01 eV and no symmetry, at 0 K and without vibrations, dispersion or spin–orbit coupling. Each charge starts from its own lowest site, structure and spin, which a search of many sites, rebonded shapes and random moves had found in r²SCAN and HSE06, without strain. HSE06 relaxed the atoms to 0.005 eV/Å without strain, and to 0.01 at each strain of the series. DD-r²SCAN and r²SCAN each moved the atoms again, without strain. Each method has its own lattice and elastic constants, and its cutoff's middle is 510 eV in HSE06, 570 eV in DD-r²SCAN and 570 eV in r²SCAN. DD-r²SCAN is a dielectric-dependent global hybrid on r²SCAN, whose 31.1% of exact exchange is the inverse of r²SCAN's optical permittivity. Each relaxed cell was searched for lower electronic states, with an open shell's net spin held. A strained one starts from the unstrained structure and magnetic order, so another form may come lower under strain. Dipoles come from the stress less the perfect supercell's, averaged over the defect's own symmetry. Charged formation energies have Kumagai and Oba's correction, with r²SCAN's static permittivity and its slope in the strain. Their dipoles take the band edge's own slope, in place of the program's estimated offset.", "known_error": "Against measurements, and as a share of their mean size, HSE06 missed the volumes of 12 dopants in Si, Ge, GaAs and diamond by 20% on average, the pressure shifts of 16 levels in Si, Ge, GaAs and InP by 19%, and the traceless dipoles of 6 defects in Si and diamond by 26%, with every clear sign right. Most of those levels' shifts are largely the band's own. No other host was checked, and so no oxide or nitride.", "definitions": "Strain and stress are positive in tension. The conventional cell's a lies along x and its b in the plane of x and y, and tensors are listed as xx, yy, zz, yz, xz and xy. The elastic dipole is minus the formation energy's slope in the strain, with the atoms' chemical potentials fixed. The relaxation volume is that energy's slope in the pressure, where 1 Å³ is 6.24 meV/GPa. It's the crystal's change of volume at a fixed number of sites. An atom's listed neighbours are only its nearest, and may leave out bonds that are over about a tenth longer. A charged defect's values depend on where its electrons go, and have the Fermi level tied to the valence band's top unless they name the conduction band. Where a strain splits either edge, dipoles and slopes take its mean, while the series takes the highest valence state and the lowest conduction one. Under biaxial strain the crystal is a film on the named plane with a free face, and under uniaxial stress a bar along the named direction with free sides, both by linear elasticity. The values hold only for the printed form and its copies under the host's symmetry. Any form on an unlike site or along an unlike bond wasn't strained, though it can lie close in energy and have slopes of the other sign.", "notes": ["By the search it can also take the charge -4 and +1, at which it wasn't strained.", "All the methods share a supercell and k-point that needn't have the host's symmetry. Where an unpaired electron has nearly equal orbitals to choose from, that can pick one or turn the dipole."], "host_crystal": {"space_group": "Cmc2_1", "a_b_c_Å": {"HSE06": [8.887, 5.506, 4.857], "DD-r²SCAN": [8.832, 5.474, 4.829], "r²SCAN": [8.885, 5.501, 4.856]}, "volume_per_atom_Å3": {"HSE06": 11.88, "DD-r²SCAN": 11.67, "r²SCAN": 11.87}, "bulk_modulus_GPa": {"HSE06": 143, "DD-r²SCAN": 147, "r²SCAN": 134}, "elastic_constants_in_HSE06_GPa": {"C11": 337, "C12": 91, "C13": 59, "C22": 260, "C23": 39, "C33": 337, "C44": 143, "C55": 64, "C66": 80}, "band_gap_eV": {"HSE06": 6.59, "DD-r²SCAN": 8.2, "r²SCAN": 5.63}, "gap_under_pressure_meV_per_GPa": {"HSE06": 57.8, "DD-r²SCAN": 63.2, "r²SCAN": 66.4}, "dipole_to_add_per_unit_charge_for_the_conduction_band_in_HSE06_eV": [11.1, 5.8, 9.1, 0.0, 0.0, 0.0]}, "states": [{"charge": 0, "net_spin_μB": 2, "structure_in_HSE06": {"point_group_within_0.04_Å": "1", "in_words": "One Cr has 1 O at 1.73 Å and 3 N at 1.82 to 1.84 Å, and lies on a site of Si, which in the perfect crystal has 4 neighbours at a mean 1.70 Å. The largest moments, in μB, are 1.82 on Cr.", "nearest_atoms_Å": ["Cr 0.00 0.00 0.00", "O 1.66 0.39 -0.29", "N -1.09 1.23 -0.78", "N -0.47 -0.23 1.75", "N -0.44 -1.62 -0.75"]}, "Bader_charges_and_volumes_in_HSE06": "Cr +1.94 e and 8.2 Å³; the perfect host's N -2.39 e and 17.4 Å³; the perfect host's O -1.69 e and 17.7 Å³; the perfect host's Si +3.24 e and 3.0 Å³", "elastic_dipole_eV": {"HSE06": [7.7, 3.6, 3.9, -1.3, -0.3, 0.0], "DD-r²SCAN": [7.8, 3.5, 3.9, -1.3, -0.4, 0.0], "r²SCAN": [7.3, 3.3, 3.8, -1.3, -0.3, 0.0]}, "relaxation_volume_Å3": {"HSE06": 5.3, "DD-r²SCAN": 5.2, "r²SCAN": 5.4}, "slopes_of_the_formation_energy": {"meV_per_%_of_biaxial_strain": {"(0 0 1)": {"HSE06": -102, "DD-r²SCAN": -103, "r²SCAN": -97}}, "meV_per_%_of_strain_under_uniaxial_stress": {"[1 0 0]": {"HSE06": -59, "DD-r²SCAN": -61, "r²SCAN": -58}}}}, {"charge": -1, "net_spin_μB": 3, "structure_in_HSE06": {"point_group_within_0.04_Å": "1", "in_words": "One Cr has 1 O at 1.83 Å and 3 N at 1.91 to 1.92 Å, and lies 0.18 Å from a site of Si, which in the perfect crystal has 4 neighbours at a mean 1.70 Å. The host's other largest moves are O by 0.49 Å. The largest moments, in μB, are 2.66 on Cr.", "nearest_atoms_Å": ["Cr 0.00 0.00 0.00", "O 1.66 0.46 -0.62", "N -0.51 -1.66 -0.79", "N -1.20 1.24 -0.82", "N -0.64 -0.26 1.79"]}, "Bader_charges_and_volumes_in_HSE06": "Cr +1.76 e and 9.5 Å³", "elastic_dipole_eV": {"HSE06": [13.9, 6.9, 9.4, -1.9, -3.5, 0.4], "DD-r²SCAN": [15.1, 7.1, 9.7, -1.9, -3.9, 0.2], "r²SCAN": [13.7, 6.7, 9.4, -1.7, -3.5, 0.4]}, "relaxation_volume_Å3": {"HSE06": 10.7, "DD-r²SCAN": 10.9, "r²SCAN": 11.2}, "relaxation_volume_with_the_Fermi_level_at_the_conduction_band_Å3": {"HSE06": 1.4, "DD-r²SCAN": 0.8, "r²SCAN": 0.6}, "slopes_of_the_formation_energy": {"meV_per_%_of_biaxial_strain": {"(0 0 1)": {"HSE06": -182, "DD-r²SCAN": -196, "r²SCAN": -181}}, "meV_per_%_of_strain_under_uniaxial_stress": {"[1 0 0]": {"HSE06": -104, "DD-r²SCAN": -116, "r²SCAN": -105}}}}, {"charge": -2, "net_spin_μB": 4, "structure_in_HSE06": {"point_group_within_0.04_Å": "1", "in_words": "One Cr has 1 O at 1.90 Å and 3 N at 1.97 to 2.09 Å, and lies 0.30 Å from a site of Si, which in the perfect crystal has 4 neighbours at a mean 1.70 Å. The host's other largest moves are O by 0.66 Å and N by 0.34 Å. The largest moments, in μB, are 3.50 on Cr.", "nearest_atoms_Å": ["Cr 0.00 0.00 0.00", "O 1.64 0.53 -0.81", "N -0.72 -0.25 1.81", "N -0.54 -1.76 -0.85", "N -1.41 1.28 -0.87", "N 4.12 1.15 -0.82"]}, "Bader_charges_and_volumes_in_HSE06": "Cr +1.41 e and 11.6 Å³", "elastic_dipole_eV": {"HSE06": [19.2, 11.1, 13.6, -1.4, -4.2, -0.2], "DD-r²SCAN": [20.8, 11.6, 14.2, -1.5, -4.7, -0.3], "r²SCAN": [18.6, 10.4, 13.8, -1.3, -4.0, 0.1]}, "relaxation_volume_Å3": {"HSE06": 15.7, "DD-r²SCAN": 16.1, "r²SCAN": 16.3}, "relaxation_volume_with_the_Fermi_level_at_the_conduction_band_Å3": {"HSE06": -2.8, "DD-r²SCAN": -4.1, "r²SCAN": -5.0}, "slopes_of_the_formation_energy": {"meV_per_%_of_biaxial_strain": {"(0 0 1)": {"HSE06": -264, "DD-r²SCAN": -286, "r²SCAN": -256}}, "meV_per_%_of_strain_under_uniaxial_stress": {"[1 0 0]": {"HSE06": -137, "DD-r²SCAN": -152, "r²SCAN": -137}}}}], "levels": [{"transition": "(0/-1)", "above_the_valence_band_eV": {"HSE06": 3.29, "DD-r²SCAN": 3.81, "r²SCAN": 2.99}, "growth_of_its_distance_from_the_valence_band_meV_per_GPa": {"HSE06": 33, "DD-r²SCAN": 36, "r²SCAN": 36}, "growth_of_its_distance_from_the_conduction_band_meV_per_GPa": {"HSE06": 24, "DD-r²SCAN": 27, "r²SCAN": 30}}, {"transition": "(-1/-2)", "above_the_valence_band_eV": {"HSE06": 5.06, "DD-r²SCAN": 5.94, "r²SCAN": 4.65}, "growth_of_its_distance_from_the_valence_band_meV_per_GPa": {"HSE06": 31, "DD-r²SCAN": 33, "r²SCAN": 32}, "growth_of_its_distance_from_the_conduction_band_meV_per_GPa": {"HSE06": 26, "DD-r²SCAN": 31, "r²SCAN": 35}}], "agreement_of_the_methods": "Each of the defect's volumes and slopes has 3 methods. Of the 15 that aren't close to zero, they agree on every sign, and their range is a median 8% of the largest size. They agree on the order of the charges' volumes.", "series_in_HSE06": {"hydrostatic_pressure": {"volume_change_%": [-1.5, 0.0, 1.5], "pressure_GPa": [2.08, 0.0, -2.21], "band_gap_eV": [6.716, 6.587, 6.467], "charge_0": {"change_in_formation_energy_meV": [66, 0, -76], "mean_distance_from_Cr_to_its_1_nearest_O_Å": [1.724, 1.725, 1.727]}, "charge_-1": {"change_in_formation_energy_meV": [141, 0, -145], "mean_distance_from_Cr_to_its_1_nearest_O_Å": [1.834, 1.834, 1.835]}, "charge_-2": {"change_in_formation_energy_meV": [208, 0, -212], "mean_distance_from_Cr_to_its_1_nearest_O_Å": [1.902, 1.903, 1.904]}, "(0/-1)_above_the_valence_band_eV": [3.365, 3.291, 3.222], "(-1/-2)_above_the_valence_band_eV": [5.13, 5.063, 4.996]}, "biaxial_strain_on_(0 0 1)": {"strain_%": [-2.0, -1.0, 0.0, 1.0, 2.0], "stress_GPa": [-6.86, -3.59, 0.0, 3.87, 7.85], "volume_change_per_unit_strain": 1.71, "band_gap_eV": [6.892, 6.735, 6.587, 6.447, 6.306], "rise_of_the_valence_top_beyond_its_mean_slope_meV": [-27, -7, 0, -6, -22], "charge_0": {"change_in_formation_energy_meV": [156, 90, 0, -113, -244], "mean_distance_from_Cr_to_its_1_nearest_O_Å": [1.718, 1.721, 1.725, 1.731, 1.738]}, "charge_-1": {"change_in_formation_energy_meV": [332, 174, 0, -191, -405], "mean_distance_from_Cr_to_its_1_nearest_O_Å": [1.823, 1.829, 1.834, 1.84, 1.844]}, "charge_-2": {"change_in_formation_energy_meV": [510, 258, 0, -272, -569], "mean_distance_from_Cr_to_its_1_nearest_O_Å": [1.894, 1.898, 1.903, 1.908, 1.913]}, "(0/-1)_above_the_valence_band_eV": [3.466, 3.375, 3.291, 3.212, 3.13], "(-1/-2)_above_the_valence_band_eV": [5.241, 5.147, 5.063, 4.982, 4.9]}, "uniaxial_stress_along_[1 0 0]": {"strain_%": [-1.0, 0.0, 1.0], "stress_GPa": [-2.97, 0.0, 3.0], "volume_change_per_unit_strain": 0.53, "band_gap_eV": [6.659, 6.587, 6.501], "charge_0": {"change_in_formation_energy_meV": [56, 0, -62], "mean_distance_from_Cr_to_its_1_nearest_O_Å": [1.72, 1.725, 1.731]}, "charge_-1": {"change_in_formation_energy_meV": [97, 0, -111], "mean_distance_from_Cr_to_its_1_nearest_O_Å": [1.828, 1.834, 1.841]}, "charge_-2": {"change_in_formation_energy_meV": [126, 0, -145], "mean_distance_from_Cr_to_its_1_nearest_O_Å": [1.899, 1.903, 1.907]}, "(0/-1)_above_the_valence_band_eV": [3.331, 3.291, 3.242], "(-1/-2)_above_the_valence_band_eV": [5.093, 5.063, 5.029]}}, "run_times": ["HSE06 relaxation and search for lower states of the perfect supercell, in the DFT code (160 atoms): 24 s on one H200.", "HSE06 relaxation and search for lower states, in the DFT code, 3 runs (160 atoms): 28 to 45 s each on one H100.", "HSE06 relaxations and searches for lower states under strain of the perfect supercell, in the DFT code, 3 runs (160 atoms): 44 to 80 s each on one H200.", "HSE06 relaxations and searches for lower states under strain, in the DFT code, 3 runs (160 atoms): 161 to 366 s each on one H100.", "DD-r²SCAN relaxation and search for lower states of the perfect supercell, in the DFT code (160 atoms): 47 s on one H200.", "DD-r²SCAN relaxation and search for lower states, in the DFT code, 3 runs (160 atoms): 40 to 71 s each on one H100.", "r²SCAN relaxation and search for lower states of the perfect supercell, in the DFT code (160 atoms): 101 s on 8 vCPUs (AMD EPYC).", "r²SCAN relaxation and search for lower states, in the DFT code, 3 runs (160 atoms): 407 to 801 s each on 8 vCPUs (AMD EPYC, Intel Xeon)."]}